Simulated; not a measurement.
{"formula": "Fr2RbRuF6", "space_group": "Fm-3m", "property": "magnetic ordering temperature, exchange couplings and magnons", "method": {"name": "r²SCAN fit to collinear orders' energies, with a classical Monte Carlo", "program": "The DFT code and UppASD 6.0.2", "known_error": "On insulators in our tests, it came within a quarter of the measured ordering temperature for 8 of 17, and was mostly too high."}, "notes": ["These values belong to the calculated collinear order, which may well not be the real one, and another order would have others.", "The couplings are from the energies of collinear orders, with the relaxed crystal held. 10 runs were made, in cells of up to 40 atoms. The k-meshes have 24 to 75 points. The order's distortion, which is averaged out of the structure, is left out of these runs too. It lowers the calculated order, so the model can understate that order's stability and its ordering temperature.", "The Curie–Weiss temperature is much rougher than an ordering temperature, and can have the wrong sign where couplings compete.", "With the same couplings, quantum spins S would have mean-field and Curie–Weiss temperatures (S + 1)/S times as large as these classical ones.", "The values leave out spin–orbit coupling.", "The remaining notes are on the crystal's structure and ground state.", "Nearly all the compounds of Fr from which the hull is built are copies of like elements' compounds, so a missing competing phase is likelier than usual.", "The magnetic orders were compared without spin–orbit coupling, which is strong on Ru, and can change which is lowest.", "r²SCAN can choose the wrong magnetic order, or give one to a crystal that really has none."], "caution": "Some of these results are doubtful; see the notes after them.", "values": {"curie_temperature_K": null}, "structure": {"cell": {"a": 9.363}, "sites": [["Fr", "8c", 0.25, 0.25, 0.25], ["Rb", "4a", 0, 0, 0], ["Ru", "4b", 0.5, 0.5, 0.5], ["F", "24e", 0.2856, 0, 0]], "relaxed_in": "r²SCAN", "starting_structure": "a guess, made by putting other elements into another crystal's structure, with its cell estimated from like compounds, by learned potentials and a fit to DFT's volumes"}, "ground_state": {"method": "r²SCAN", "program": "dft", "energy_above_hull_meV_per_atom": 0, "magnetic_order": "ferromagnetic", "kind_of_order_is_decided_in_this_method": false}, "notes_on_the_results": {"notes": ["The fit is too poor for any of the figures below to be given as a value. Such a misfit comes from couplings of more than two spins, from orbitals that are filled differently in different orders, or from longer couplings than could be fitted.", "They are fitted to E = −Σ J e·e over pairs of unit vectors, so a positive J favours parallel spins. There are 2 couplings, out to 9.4 Å, which take in those of longer bonds. Of the couplings, 1 is too small to tell from none, and taken as none. The fit misses the energies by 130 meV per spin, where those energies span 240 meV per spin. The spins are Ru 1.0 μB, by the orders' net moments.", "The chief couplings in meV, each with the first atom's number of such neighbours: Ru–Ru −14.3 (6 at 9.36 Å).", "All of one atom's couplings add up to: Ru −85.9 meV.", "Cooled in UppASD, the model ends in a spiral or canted state, 86 meV per spin below this order. In that state the Ru–Ru pairs at 9.36 Å that are parallel in this order have a mean cosine of −1.00. The gain is under twice what the fit misses its own energies by, so it doesn't show which state is really lower.", "In a classical Monte Carlo (UppASD) the cooled state orders at 245 K, against 332 K in mean field. That state isn't the collinear order that was calculated. The order's stiffness depends on distant couplings, which stand in for all longer ones, so the Monte Carlo's figure is rough. The Curie–Weiss temperature is −332 K for these classical spins.", "The remaining notes are on the crystal's structure and ground state.", "The magnetic order is undecided, since the lowest states are too close to rank with confidence.", "A distortion to a lower symmetry strains the crystal by up to 0.9% and shifts atoms by up to 0.03 Å, which is averaged out in the structure that is given.", "Without a U, the gap in r²SCAN of a compound with moments on an open d shell can be several times too narrow."]}, "run_times": {"this_property": ["r²SCAN single point, 4 runs (20 atoms, spin-polarised): from 44 s to 1.8 min (both of those: 75 k-points) on 4 vCPUs (Intel Xeon), summing to 4.4 min.", "r²SCAN single point, 6 runs (40 atoms, spin-polarised): from 27 s (3×3×3 k-mesh) to 2.4 min (24 k-points) on 16 vCPUs, summing to 9.0 min.", "UppASD, classical Heisenberg Monte Carlo temperature scan with the model's ground state (1 spin and 3 couplings per cell, supercells of some thousands of spins): 24 s on 16 vCPUs (AMD EPYC).", "Together these used 2.8 vCPU-hours."]}}